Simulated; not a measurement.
{"series": "Reactions of Nb(N(CH3)2)5 in the gas: exchange at Nb–N(CH3)2", "what_changes": "the other molecule", "about": "These values are gathered from the members' own records, and the series may have further members that aren't given here. A pair of members is compared in the methods that have both. The methods disagree on it if two put it in opposite orders, each by more than any stated margin, and it's otherwise too close to tell if one is within that margin. Signs are counted likewise. A percentage is null where the mean size is within the margin. Agreement between methods doesn't show that they're right.", "quantities": [{"quantity": "the reaction's enthalpy at 298 K, in kJ/mol", "methods_and_checks": ["Single points in def2-TZVPD in PySCF, on ωB97X-D3(BJ) structures (or in a few cases ωB97X-V's) that the learned potential OrbMol-v2 proposed, with harmonic thermal terms. Each is one reaction of free molecules in the gas, which was listed by rule, and the pair may react faster in another way. Against measurements on small molecules, ωB97M-V missed three of our five marks. Its reaction enthalpies are off by 7 kJ/mol on average (8%) in 27 cases with no transition metal, which passed, and by 20 (24%) in 14 with one, which missed. Its 16 rates of abstraction are off threefold on average, which passed. Its 12 other rates are off twentyfold, and their changes between like cases by 106%, which missed. The worst are its only two of transition metals: Ti(NMe2)4 with NH3 is ten million times too slow, for no known reason, and Fe(CO)4 with H2, which changes spin, 20,000 times too fast. Its 20 activation energies are off by 7 kJ/mol (42%), which missed. In that order CCSD(T), which lacks that Ti case, is off by 6%, 16%, elevenfold, eightfold and 21%. Four more cases have no calculated rate. Nearly all the rates are of silanes and germanes, and none is of Mo, W, Ru, Rh or Ir, nor of an exchange between centres, a silylation, an addition to an oxo or a transfer of O."], "members": [{"member": "Nb(N(CH3)2)5 + Al(CH3)3 → Nb(N(CH3)2)4(CH3) + Al(N(CH3)2)(CH3)2", "note": "Its own record has doubts.", "ωB97M-V": -11.0, "PW6B95-D3(BJ)": -5.2, "PBE0-D3(BJ)": -10.1, "r²SCAN-D4": -8.6}, {"member": "Nb(N(CH3)2)5 + AlH(CH3)2 → NbH(N(CH3)2)4 + Al(N(CH3)2)(CH3)2", "ωB97M-V": -37.4, "PW6B95-D3(BJ)": -30.0, "PBE0-D3(BJ)": -39.3, "r²SCAN-D4": -31.4}, {"member": "Nb(N(CH3)2)5 + AlH3 → NbH(N(CH3)2)4 + AlH2(N(CH3)2)", "ωB97M-V": -39.7, "PW6B95-D3(BJ)": -33.5, "PBE0-D3(BJ)": -42.8, "r²SCAN-D4": -35.4}, {"member": "Nb(N(CH3)2)5 + BH3 → NbH(N(CH3)2)4 + BH2N(CH3)2", "note": "Its own record has doubts.", "ωB97M-V": -109.1, "PW6B95-D3(BJ)": -105.9, "PBE0-D3(BJ)": -115.7, "r²SCAN-D4": -103.4}, {"member": "Nb(N(CH3)2)5 + CH3CH(CH3)OH → Nb(CH3CH(CH3)O)(N(CH3)2)4 + HN(CH3)2", "note": "Its own record has doubts.", "ωB97M-V": -62.2, "PW6B95-D3(BJ)": -56.8, "PBE0-D3(BJ)": -58.4, "r²SCAN-D4": -60.8}, {"member": "Nb(N(CH3)2)5 + CH3OH → Nb(N(CH3)2)4(CH3O) + HN(CH3)2", "note": "Its own record has doubts.", "ωB97M-V": -56.7, "PW6B95-D3(BJ)": -49.9, "PBE0-D3(BJ)": -53.2, "r²SCAN-D4": -57.7}, {"member": "Nb(N(CH3)2)5 + H2O2 → Nb(N(CH3)2)4(OOH) + HN(CH3)2", "note": "Its own record has doubts.", "ωB97M-V": -72.6, "PW6B95-D3(BJ)": -68.6, "PBE0-D3(BJ)": -69.2, "r²SCAN-D4": -82.7}, {"member": "Nb(N(CH3)2)5 + HCOOH → Nb(N(CH3)2)4(HCOO) + HN(CH3)2", "ωB97M-V": -98.6, "PW6B95-D3(BJ)": -94.4, "PBE0-D3(BJ)": -89.5, "r²SCAN-D4": -102.2}, {"member": "Nb(N(CH3)2)5 + HCl → Nb(N(CH3)2)4Cl + HN(CH3)2", "ωB97M-V": -98.3, "PW6B95-D3(BJ)": -97.8, "PBE0-D3(BJ)": -105.3, "r²SCAN-D4": -100.9}, {"member": "Nb(N(CH3)2)5 + HI → Nb(N(CH3)2)4I + HN(CH3)2", "ωB97M-V": -100.1, "PW6B95-D3(BJ)": -103.3, "PBE0-D3(BJ)": -113.0, "r²SCAN-D4": -99.7}, {"member": "Nb(N(CH3)2)5 + N2H4 → Nb(N(CH3)2)4(NH2NH) + HN(CH3)2", "ωB97M-V": -20.2, "PW6B95-D3(BJ)": -16.2, "PBE0-D3(BJ)": -20.5, "r²SCAN-D4": -22.8}, {"member": "Nb(N(CH3)2)5 + Si2H6 → Nb(N(CH3)2)4(SiH3) + SiH3N(CH3)2", "ωB97M-V": -1.3, "PW6B95-D3(BJ)": 5.1, "PBE0-D3(BJ)": 2.7, "r²SCAN-D4": 12.5}, {"member": "Nb(N(CH3)2)5 + Si2H6 → NbH(N(CH3)2)4 + CH3N(CH3)SiH2SiH3", "ωB97M-V": 17.5, "PW6B95-D3(BJ)": 26.3, "PBE0-D3(BJ)": 15.9, "r²SCAN-D4": 29.2}, {"member": "Nb(N(CH3)2)5 + SiH2Cl2 → Nb(N(CH3)2)4(SiHCl2) + HN(CH3)2", "ωB97M-V": 29.3, "PW6B95-D3(BJ)": 23.6, "PBE0-D3(BJ)": 17.0, "r²SCAN-D4": 35.0}, {"member": "Nb(N(CH3)2)5 + SiH2Cl2 → Nb(N(CH3)2)4Cl + SiH2ClN(CH3)2", "ωB97M-V": -78.6, "PW6B95-D3(BJ)": -75.3, "PBE0-D3(BJ)": -83.1, "r²SCAN-D4": -78.2}, {"member": "Nb(N(CH3)2)5 + SiH2Cl2 → NbH(N(CH3)2)4 + SiHCl2N(CH3)2", "note": "Its own record has doubts.", "ωB97M-V": -19.4, "PW6B95-D3(BJ)": -9.9, "PBE0-D3(BJ)": -20.8, "r²SCAN-D4": -8.7}, {"member": "Nb(N(CH3)2)5 + SiH4 → Nb(N(CH3)2)4(SiH3) + HN(CH3)2", "ωB97M-V": 51.9, "PW6B95-D3(BJ)": 49.8, "PBE0-D3(BJ)": 38.5, "r²SCAN-D4": 55.6}], "agreement": {"margin": 4.0, "all methods": {"on_each_member's_sign": {"agree": 16, "disagree": 0, "too_close_to_tell": 1}, "on_each_pair's_order": {"agree": 124, "disagree": 1, "too_close_to_tell": 11}}, "PW6B95-D3(BJ) against ωB97M-V": {"on_each_member's_sign": {"agree": 16, "disagree": 0, "too_close_to_tell": 1}, "on_each_pair's_order": {"agree": 129, "disagree": 0, "too_close_to_tell": 7}, "mean_difference": 3.79, "mean_absolute_difference_as_percent_of_the_mean_size": 9.6, "mean_absolute_difference_in_changes_between_members_as_percent_of_their_mean_size": 8.2}, "PBE0-D3(BJ) against ωB97M-V": {"on_each_member's_sign": {"agree": 16, "disagree": 0, "too_close_to_tell": 1}, "on_each_pair's_order": {"agree": 129, "disagree": 0, "too_close_to_tell": 7}, "mean_difference": -2.37, "mean_absolute_difference_as_percent_of_the_mean_size": 9.9, "mean_absolute_difference_in_changes_between_members_as_percent_of_their_mean_size": 13.0}, "r²SCAN-D4 against ωB97M-V": {"on_each_member's_sign": {"agree": 16, "disagree": 0, "too_close_to_tell": 1}, "on_each_pair's_order": {"agree": 125, "disagree": 1, "too_close_to_tell": 10}, "mean_difference": 2.72, "mean_absolute_difference_as_percent_of_the_mean_size": 9.5, "mean_absolute_difference_in_changes_between_members_as_percent_of_their_mean_size": 12.1}}}, {"quantity": "the enthalpy of the fastest path's highest saddle over the free reactants at 298 K, in kJ/mol", "methods_and_checks": ["Single points in def2-TZVPD in PySCF, on ωB97X-D3(BJ) structures (or in a few cases ωB97X-V's) that the learned potential OrbMol-v2 proposed, with harmonic thermal terms. Each is one reaction of free molecules in the gas, which was listed by rule, and the pair may react faster in another way. Against measurements on small molecules, ωB97M-V missed three of our five marks. Its reaction enthalpies are off by 7 kJ/mol on average (8%) in 27 cases with no transition metal, which passed, and by 20 (24%) in 14 with one, which missed. Its 16 rates of abstraction are off threefold on average, which passed. Its 12 other rates are off twentyfold, and their changes between like cases by 106%, which missed. The worst are its only two of transition metals: Ti(NMe2)4 with NH3 is ten million times too slow, for no known reason, and Fe(CO)4 with H2, which changes spin, 20,000 times too fast. Its 20 activation energies are off by 7 kJ/mol (42%), which missed. In that order CCSD(T), which lacks that Ti case, is off by 6%, 16%, elevenfold, eightfold and 21%. Four more cases have no calculated rate. Nearly all the rates are of silanes and germanes, and none is of Mo, W, Ru, Rh or Ir, nor of an exchange between centres, a silylation, an addition to an oxo or a transfer of O."], "members": [{"member": "Nb(N(CH3)2)5 + Al(CH3)3 → Nb(N(CH3)2)4(CH3) + Al(N(CH3)2)(CH3)2", "note": "Its own record has doubts.", "ωB97M-V": -34.1, "PW6B95-D3(BJ)": -40.1, "PBE0-D3(BJ)": -20.6, "r²SCAN-D4": -16.2}, {"member": "Nb(N(CH3)2)5 + BH3 → NbH(N(CH3)2)4 + BH2N(CH3)2", "note": "Its own record has doubts.", "ωB97M-V": -116.2, "PW6B95-D3(BJ)": -119.7, "PBE0-D3(BJ)": -127.8, "r²SCAN-D4": -119.6}, {"member": "Nb(N(CH3)2)5 + CH3CH(CH3)OH → Nb(CH3CH(CH3)O)(N(CH3)2)4 + HN(CH3)2", "note": "Its own record has doubts.", "ωB97M-V": -21.4, "PW6B95-D3(BJ)": -16.8, "PBE0-D3(BJ)": -14.0, "r²SCAN-D4": -22.8}, {"member": "Nb(N(CH3)2)5 + CH3OH → Nb(N(CH3)2)4(CH3O) + HN(CH3)2", "note": "Its own record has doubts.", "ωB97M-V": -13.8, "PW6B95-D3(BJ)": -11.1, "PBE0-D3(BJ)": -8.4, "r²SCAN-D4": -18.9}, {"member": "Nb(N(CH3)2)5 + H2O2 → Nb(N(CH3)2)4(OOH) + HN(CH3)2", "note": "Its own record has doubts.", "ωB97M-V": -33.6, "PW6B95-D3(BJ)": -22.2, "PBE0-D3(BJ)": -30.9, "r²SCAN-D4": -44.5}, {"member": "Nb(N(CH3)2)5 + N2H4 → Nb(N(CH3)2)4(NH2NH) + HN(CH3)2", "ωB97M-V": 28.2, "PW6B95-D3(BJ)": 30.2, "PBE0-D3(BJ)": 29.7, "r²SCAN-D4": 21.4}, {"member": "Nb(N(CH3)2)5 + Si2H6 → Nb(N(CH3)2)4(SiH3) + SiH3N(CH3)2", "ωB97M-V": 102.4, "PW6B95-D3(BJ)": 80.3, "PBE0-D3(BJ)": 101.1, "r²SCAN-D4": 108.8}, {"member": "Nb(N(CH3)2)5 + Si2H6 → NbH(N(CH3)2)4 + CH3N(CH3)SiH2SiH3", "ωB97M-V": 43.3, "PW6B95-D3(BJ)": 36.7, "PBE0-D3(BJ)": 41.0, "r²SCAN-D4": 50.0}, {"member": "Nb(N(CH3)2)5 + SiH2Cl2 → Nb(N(CH3)2)4(SiHCl2) + HN(CH3)2", "ωB97M-V": 55.9, "PW6B95-D3(BJ)": 54.3, "PBE0-D3(BJ)": 43.7, "r²SCAN-D4": 64.2}, {"member": "Nb(N(CH3)2)5 + SiH2Cl2 → Nb(N(CH3)2)4Cl + SiH2ClN(CH3)2", "ωB97M-V": 13.4, "PW6B95-D3(BJ)": 8.3, "PBE0-D3(BJ)": 12.6, "r²SCAN-D4": 21.4}, {"member": "Nb(N(CH3)2)5 + SiH2Cl2 → NbH(N(CH3)2)4 + SiHCl2N(CH3)2", "note": "Its own record has doubts.", "ωB97M-V": 5.5, "PW6B95-D3(BJ)": -3.6, "PBE0-D3(BJ)": -3.9, "r²SCAN-D4": 8.1}, {"member": "Nb(N(CH3)2)5 + SiH4 → Nb(N(CH3)2)4(SiH3) + HN(CH3)2", "ωB97M-V": 128.5, "PW6B95-D3(BJ)": 117.3, "PBE0-D3(BJ)": 108.4, "r²SCAN-D4": 110.7}], "agreement": {"margin": 4.0, "all methods": {"on_each_member's_sign": {"agree": 11, "disagree": 0, "too_close_to_tell": 1}, "on_each_pair's_order": {"agree": 59, "disagree": 2, "too_close_to_tell": 5}}, "PW6B95-D3(BJ) against ωB97M-V": {"on_each_member's_sign": {"agree": 11, "disagree": 0, "too_close_to_tell": 1}, "on_each_pair's_order": {"agree": 65, "disagree": 0, "too_close_to_tell": 1}, "mean_difference": -3.71, "mean_absolute_difference_as_percent_of_the_mean_size": 14.4, "mean_absolute_difference_in_changes_between_members_as_percent_of_their_mean_size": 13.0}, "PBE0-D3(BJ) against ωB97M-V": {"on_each_member's_sign": {"agree": 11, "disagree": 0, "too_close_to_tell": 1}, "on_each_pair's_order": {"agree": 64, "disagree": 0, "too_close_to_tell": 2}, "mean_difference": -2.27, "mean_absolute_difference_as_percent_of_the_mean_size": 14.8, "mean_absolute_difference_in_changes_between_members_as_percent_of_their_mean_size": 14.7}, "r²SCAN-D4 against ωB97M-V": {"on_each_member's_sign": {"agree": 12, "disagree": 0}, "on_each_pair's_order": {"agree": 60, "disagree": 1, "too_close_to_tell": 5}, "mean_difference": 0.375, "mean_absolute_difference_as_percent_of_the_mean_size": 16.0, "mean_absolute_difference_in_changes_between_members_as_percent_of_their_mean_size": 15.2}}}]}